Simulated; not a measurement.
{"property": "nucleation of a metal on a surface: a small cluster, flat against heaped", "metal": "Ag", "atoms": 5, "substrate": "bare θ-TaN(0001), ending in Ta", "series": ["Ag clusters on bare θ-TaN(0001), ending in Ta, by the number of atoms", "Clusters of 5 atoms on bare θ-TaN(0001), ending in Ta, by the metal", "Clusters of 5 Ag atoms, by the substrate"], "slab": "The slab was cut from the bulk crystal, with 7 atomic layers, and Ta outermost on both sides. The lowest 3 are held at the bulk's places. Its cell has 84 atoms. θ-TaN has the structure of WC, and isn't the usual hexagonal phase, ε. Barrier films are mostly cubic or amorphous.", "method": "Plane-wave PAW DFT, with a dipole correction, a 3×3 k-mesh and 0.15 eV of Gaussian smearing, from which the energies are extrapolated to none. PBEsol (cutoff 510 eV) chose the structures. r²SCAN+rVV10 (510 eV) and RPBE (510 eV) relaxed those again wherever they give a value, with no wider search. All are on r²SCAN+rVV10's lattice. In the DFT code each final energy had a search for lower electronic states with collinear spins, which doesn't try every magnetic order. There is no spin–orbit, zero-point or thermal term, and no vibrations were calculated. The free atom is in each method's lowest state, which needn't be the real atom's.", "search": "The learned potentials PET-MAD-S v1.6.0 and PET-OMat-S v1.0.0 (with D3) and a third one relaxed 470 random, grown and altered starts, and any that split or came within 4.3 Å of its periodic image was dropped. PBEsol at 450 eV on a 2×2 k-mesh shifted off Γ began to relax 20 of their low structures, and went on with 7, of which 3 had the full settings. A potential also chose some of the relaxations' steps, but every structure here ends on DFT's own forces (at most 0.06 eV/Å, or 0.08 in the other relaxed methods).", "definitions": "A cluster is heaped if an atom sits on top of others, or stands over 1.2 Å above one and clearly further from the slab, so an upright one counts. Any other is called flat, and can be tilted, puckered or even three-dimensional. Either may be a saddle. One under which a bond of the slab has parted counts apart, as reacted. Reactions, alloying and defects weren't searched for. But for their difference, the energies are of the lower of flat and heaped, and a positive binding is a gain.", "known_errors": "This method missed our own marks against measurements. In r²SCAN+rVV10, dimers' binding on metals had a median error of 47% (0.09 eV; always guessing the measured median gives 34%), too strong in 6 of 14, with the right sign in 10 of 11 changes over 0.1 eV. Lone atoms' binding, nearly all on metals, had a median error of 26% (0.53 eV; always guessing the measured median gives 15%), too strong in 21 of 26, with the right sign in 48 of 62 changes over 0.1 eV. Whether the flat cluster of six is the lower gave the observed wetting in 50 of 59 pairs, and wrongly said 'wets' in 9 and 'does not wet' in 0, while guessing that metals alone are wetted gets 50. No nitride, silica or passivated face was among these. A search of twice the effort from another seed, on 25 random pairs of this sort, ended over 0.1 eV lower for 8 of 129 structures and as much higher for 1 (by at most 1.2 eV, or 11% of that one's binding against free atoms). It found 6 forms that the first hadn't, and missed 3. With a denser mesh (and a metal one layer thicker) or a wider sheet, the binding per atom of 12 clusters of four against free atoms moved by at most 0.09 eV (2%). Heaped less flat moved by at most 0.11 eV (10% of its mean size), but for one case whose new search missed the lowest heap, by 2.0 eV.", "doubts": ["Some of these results are doubtful; see the notes after them."], "energies_eV": {"heaped less flat, for the whole cluster (positive if flat is lower)": {"PBEsol": 1.12, "r²SCAN+rVV10": 1.19, "RPBE": 0.79}, "binding per atom, against lone adatoms": {"PBEsol": 0.09, "r²SCAN+rVV10": 0.05, "RPBE": -0.06}, "binding of the last atom, against a lone adatom": {"PBEsol": 0.13, "r²SCAN+rVV10": 0.12, "RPBE": -0.09}, "energy per atom over the bulk metal": {"PBEsol": -0.4, "r²SCAN+rVV10": -0.36, "RPBE": -0.52}, "binding per atom, against free atoms": {"PBEsol": 3.49, "r²SCAN+rVV10": 3.53, "RPBE": 2.53}, "binding against two clusters, of 3 and 2 atoms": {"PBEsol": 0.22, "r²SCAN+rVV10": 0.24, "RPBE": -0.11}}, "agreement_on_the_sign": {"heaped less flat, for the whole cluster (positive if flat is lower)": "all 3 methods agree", "binding per atom, against lone adatoms": "the methods disagree"}, "structures_in_PBEsol": {"surface_cell_ang": [[10.15, 0.0], [-5.07, 8.79]], "flat": {"shape": "planar", "raised_atoms": 0, "distances_between_neighbours_ang": [2.9, 2.9, 2.91, 2.91, 2.91, 2.91, 2.92], "each_atom's_nearest_in_the_slab_ang": ["Ta 2.76, Ta 2.80, Ta 2.83", "Ta 2.79, Ta 2.84, Ta 2.84", "Ta 2.76, Ta 2.80, Ta 2.83", "Ta 2.76, Ta 2.77, Ta 2.82", "Ta 2.76, Ta 2.77, Ta 2.82"], "heights_over_the_clean_slab's_highest_atom_but_H_ang": [2.24, 2.27, 2.24, 2.19, 2.19], "largest_move_of_a_slab_atom_but_H_ang": 0.06, "bader_charge_e": -1.8, "atoms'_Hirshfeld_moments_muB": [0.0, 0.0, 0.0, 0.0, 0.0], "moment_of_the_cell_muB": 0.0, "work_function_eV": 3.87, "binding_within_the_cluster_lifted_off_and_frozen_eV": 6.67, "binding_of_that_frozen_cluster_to_the_slab_eV": 10.76, "distance_to_its_periodic_image_ang": 5.1, "atoms_from_its_middle_ang": ["Ag 0.51 2.04 0.01", "Ag 0.50 -0.87 0.04", "Ag -2.02 0.58 0.01", "Ag -2.00 -2.33 -0.03", "Ag 3.02 0.57 -0.03"], "nearest_slab_atoms_ang": ["Ta -0.34 0.60 -2.17", "Ta -0.32 -2.38 -2.22", "Ta 2.22 -0.91 -2.22", "Ta 2.21 2.08 -2.21", "Ta -2.91 -0.88 -2.21", "Ta -2.91 -3.85 -2.22", "Ta 4.79 0.59 -2.22", "Ta -2.90 2.09 -2.22", "Ta -0.36 3.55 -2.22"]}, "heaped": {"shape": "three-dimensional", "raised_atoms": 1, "distances_between_neighbours_ang": [2.71, 2.71, 2.77, 2.91, 2.91, 2.92, 2.92, 2.96], "each_atom's_nearest_in_the_slab_ang": ["Ta 2.78, Ta 2.83, Ta 2.83", "Ta 4.35", "Ta 2.79, Ta 2.82, Ta 2.82", "Ta 2.78, Ta 2.78, Ta 2.82", "Ta 2.79, Ta 2.82, Ta 2.82"], "heights_over_the_clean_slab's_highest_atom_but_H_ang": [2.25, 4.37, 2.23, 2.2, 2.23], "largest_move_of_a_slab_atom_but_H_ang": 0.04, "bader_charge_e": -1.48, "atoms'_Hirshfeld_moments_muB": [0.0, 0.0, 0.0, 0.0, 0.0], "moment_of_the_cell_muB": 0.0, "work_function_eV": 4.1, "binding_within_the_cluster_lifted_off_and_frozen_eV": 6.41, "binding_of_that_frozen_cluster_to_the_slab_eV": 9.91, "distance_to_its_periodic_image_ang": 5.1, "atoms_from_its_middle_ang": ["Ag 1.18 2.05 -0.41", "Ag 0.29 0.51 1.72", "Ag -1.36 0.61 -0.43", "Ag -1.33 -2.30 -0.46", "Ag 1.21 -0.87 -0.43"], "nearest_slab_atoms_ang": ["Ta 0.35 0.61 -2.63", "Ta -2.22 -0.87 -2.66", "Ta 0.36 -2.36 -2.66", "Ta -2.21 -3.83 -2.65", "Ta 2.92 -0.86 -2.67", "Ta -2.21 2.10 -2.67", "Ta 0.33 3.55 -2.65", "Ta 2.91 2.06 -2.65"]}}, "lone_adatom": {"binding_against_the_free_atom_eV": {"PBEsol": 3.4, "r²SCAN+rVV10": 3.48, "RPBE": 2.59}, "in_PBEsol": {"each_atom's_nearest_in_the_slab_ang": ["Ta 2.76, Ta 2.76, Ta 2.77"], "heights_over_the_clean_slab's_highest_atom_but_H_ang": [2.16], "largest_move_of_a_slab_atom_but_H_ang": 0.04, "bader_charge_e": -0.36, "atoms'_Hirshfeld_moments_muB": [0.0], "moment_of_the_cell_muB": 0.0, "work_function_eV": 4.58}}, "free_atom's_unpaired_electrons": {"PBEsol": 1.0, "r²SCAN+rVV10": 1.0, "RPBE": 1.0}, "bulk_metal_cohesive_energy_eV": {"PBEsol": 3.09, "r²SCAN+rVV10": 3.17, "RPBE": 2.02}, "clean_slab_in_PBEsol": {"work_function_eV": 5.13}, "other_runs": "Those of the lone adatom, the clean slab and the other references are in this pair's record of two atoms, and each smaller cluster's in its own.", "notes_on_the_results": {"doubts": ["The program questioned the state or energy of the clean slab in r²SCAN+rVV10 (lower_energy_magnetic_state, unconfirmed_state).", "The clean slab is magnetic in r²SCAN+rVV10, which may be an artefact, and the energies there include whatever of that magnetism the metal quenches."]}, "run_times": ["relaxations with a learned potential, and not DFT, 5 runs (89 atoms): 1 to 15 s each on one shared H100.", "search for a cluster's structures on the learned potential PET-MAD-S v1.6.0 (89 atoms): 691 s on 8 vCPUs (AMD EPYC).", "search for a cluster's structures on the learned potential PET-OMat-S v1.0.0 (89 atoms): 380 s on 8 vCPUs (AMD EPYC).", "PBEsol points of a first look at a cluster, in the DFT code, 7 runs (89 atoms): 83 to 172 s each on 8 vCPUs (AMD EPYC, Intel Xeon).", "PBEsol points of a first look at a cluster (first steps chosen on PET-OMat-S v1.0.0, corrected to them), in the DFT code, 6 runs (89 atoms): 84 to 128 s each on 8 vCPUs (AMD EPYC, Intel Xeon).", "PBEsol points of a first look at a cluster (first steps chosen on PET-MAD-S v1.6.0, corrected to them), in the DFT code, 7 runs (89 atoms): 85 to 145 s each on 8 vCPUs (AMD EPYC, Intel Xeon).", "PBEsol points that relax a cluster, with the search for lower states (first steps chosen on PET-OMat-S v1.0.0, corrected to them), in the DFT code, 3 runs (89 atoms): 516 to 615 s each on 16 vCPUs (AMD EPYC).", "r²SCAN+rVV10 points that relax a cluster, with the search for lower states (first steps chosen on PET-OMat-S v1.0.0, corrected to them), in the DFT code, 2 runs (89 atoms): 3,884 to 6,751 s each on 16 vCPUs (AMD EPYC, AMD EPYC 9755).", "RPBE points that relax a cluster, with the search for lower states (first steps chosen on PET-OMat-S v1.0.0, corrected to them), in the DFT code, 2 runs (89 atoms): 619 to 929 s each on 16 vCPUs (AMD EPYC, Intel Xeon).", "PBEsol single points of a cluster lifted off its slab, with the search for lower states, in the DFT code, 2 runs (5 atoms): 24 to 30 s each on 8 vCPUs (AMD EPYC, Intel Xeon)."]}